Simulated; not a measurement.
{"property": "local vibrational modes of a defect", "host": "crystalline InGaZnO₄, with Ga and Zn ordered in rows", "formula": "InGaZnO4", "defect": "Al on a site of Ga paired with a vacancy of Ga", "symbol": "Al_Ga–v_Ga", "charge": "-3", "space_group_of_the_host": "P2/m", "series": ["Local modes of Al on a site of Ga paired with another defect, in crystalline InGaZnO₄, with Ga and Zn ordered in rows", "Local modes of Al_Ga–v_Ga in crystalline InGaZnO₄, with Ga and Zn ordered in rows, by charge", "Local modes of Al_Ga–v_Ga(-3) across hosts"], "method": "Every value is calculated by DFT, and not measured, in the plane-wave PAW program VASP 6.6.1, and is in the meta-GGA r²SCAN unless it's under another method's name. The cell has 84 sites, on the lattice of r²SCAN in our DFT code, with one mean-value k-point, a cutoff of 500 eV and the PAW files Al, Ga_d_GW, In_d, O_GW_new and Zn_GW. Its charge has a uniform background, and its forces no correction for that. Each run began with a rough one in PBEsol, from neutral atoms, whose mismatch in charge can set off a BRMIX warning there. The form and spin that it starts from were the lowest at this charge in HSE06, in a search of many sites, shapes and spins in our DFT code, on an earlier build, in which this charge is stable for some Fermi levels. That leaves out states whose carrier spreads into the host's bands. Such a search misses a lower form in about 4% of cases. r²SCAN relaxed that start, and moved the light atom (Al#1) by ±0.02 Å along three axes. The other force constants began as the perfect supercell's in r²SCAN, with guessed springs for new bonds. Those that a local mode needs were then calculated, by further moves along it, until at least 95% of it lay along calculated moves. That analysis is by our own code. To compare methods, the screened hybrid HSE06 and the GGAs PBEsol and RPBE were each set to relax the defect in that cell, and to move it there along the highest of those modes, up to three (only the highest of a degenerate set), allowing for a small change in their shape. All keep that one lattice. Each method's own would change its values. There is no dispersion term, spin–orbit coupling, temperature or zero-point expansion of the lattice.", "lab_check": "For modes of heavier atoms, r²SCAN passed a check against 45 measured lines in semiconductors, with none in an oxide. It found no mode for one. Its harmonic values of the rest were 2.0% off on average and 9% at worst, and its changes between defects in one host were 8% off, with the right sign in 269 of the 270 that were over 3%. HSE06 was about 2% off, and PBEsol and RPBE 3 to 4% too low. Over both H and heavier atoms, 45 isotope shifts were 4.6% off. Most of the measured lines were read in abstracts, reviews and tables, and no mode in a gap of the host's bands was among them.", "known_error": "In 95 defects in oxides, nitrides and other crystals with wide gaps, a cell of about twice this size changed local modes by 0.5% on average and 2.6% at most, but for one that relaxed otherwise. A 2×2×2 k-mesh changed those of about 120 defects by 0.2% on average and 3% at most. Harder PAW files at 950 eV changed 115 defects' modes by 0.5% on average and 7% at most. Moving every atom changed three defects' by at most 0.2%. A mode near a band's edge can count as local in one cell and not in another, and one can be missed if it's weakly localised, above all in a gap, or if it lies mostly on a displaced neighbour. Under 1,000 cm⁻¹ HSE06's values, which come from its forces, are now and then rough. ", "definitions": "A local mode here lies outside the perfect crystal's phonon bands (over 1% above their top, or in a gap and 2.5% clear of them), and has at least 30% of its kinetic energy on the light atoms and their neighbours. The defect's other atoms may have modes of their own, which are given apart, and only where they were calculated and lie over 2% above the bands. The point group is that of the atoms within about 3 Å of the defect, to 0.05 Å. Modes that it makes degenerate are given as one, at their mean, since the cell's shape and its k-points can split them, and can lower the point group too. Wavenumbers are harmonic unless they're called anharmonic, and are for each element's commonest isotope. Whether a mode shows in infrared absorption or Raman scattering isn't calculated. A light atom's force constants and own wavenumbers are with every other atom held, along its three principal axes, and aren't lines of a spectrum. Its quartiles are those of the wavenumbers among which its kinetic energy along that axis is shared once all atoms move. Inside the host's bands these are rough, since they rest mostly on the perfect crystal's force constants, and are no sharp lines. A small v is a vacancy.", "structure_in_r²SCAN": {"shape": "One Al lies on a 5-fold site of Ga, with 5 O at 1.74 to 2.10 Å. A 5-fold site of Ga is empty, 3.36 Å from the Al. Of the host's other atoms, these have drawn together: In–O from 3.38 to 2.45 Å.", "point_group": "C1", "atoms_Å": {"Al#1": "0.000 0.000 0.000", "O#2": "-0.209 -1.706 -0.300", "O#3": "1.553 0.908 -0.183", "O#4": "-1.542 0.978 -0.137", "O#5": "0.019 -0.023 1.895", "O#6": "0.060 0.083 -2.100", "O#7": "-0.111 -5.833 -2.350", "O#8": "3.437 -5.769 -2.177"}, "largest_force_left_eV/Å": 0.005}, "electrons_in_r²SCAN": {"net_spin_μB": 0, "least_gap_within_one_spin_at_the_k_point_eV": 2.71, "energies_of_other_net_spins_above_it_unrelaxed_eV": {"2 μB": 2.8}}, "top_of_the_host's_phonon_bands_in_r²SCAN": "697 cm⁻¹, from the force constants of a perfect cell of 168 sites. Those lack the long-range field of the longest longitudinal optical waves, which may lie higher, or in a gap. Without that field a gap among the optical bands can also close, and a mode in it then isn't listed.", "local_modes": [{"r²SCAN_wavenumber_cm⁻¹": 819, "degeneracy": 1, "lies": "17% above the host's phonon bands", "motion": "It mainly stretches O#2–Al#1.", "shares_of_its_kinetic_energy": {"O#2": 0.66, "Al#1": 0.28}, "moves_for_a_longest_of_1": {"Al#1": "0.11 0.48 0.06", "O#2": "-0.33 -0.94 -0.04", "O#3": "-0.09 -0.07 0.00", "O#5": "-0.01 -0.02 0.06", "O#6": "0.00 0.03 -0.08", "O#7": "-0.02 0.05 0.01"}, "changes_of_bonds_with_those_moves": {"Al#1–O#2": 1.46, "Al#1–O#3": -0.45, "Al#1–O#4": -0.17, "Al#1–O#6": 0.12}, "isotopes_in_r²SCAN": [{"change": "¹⁸O in place of ¹⁶O at O#2", "wavenumber_cm⁻¹": 789, "shift_cm⁻¹": -29.5}], "by_method_cm⁻¹": {"r²SCAN": 819, "HSE06": 822, "PBEsol": 791, "RPBE": 797}, "methods'_range_as_%_of_their_mean": 3.8}, {"r²SCAN_wavenumber_cm⁻¹": 713, "degeneracy": 1, "lies": "2% above the host's phonon bands, but so near them that the longest longitudinal optical waves, which the cell lacks, may reach it", "motion": "It's mostly a motion of other atoms, with under a tenth of its kinetic energy on Al#1.", "shares_of_its_kinetic_energy": {"O#6": 0.22, "O#7": 0.16, "O#8": 0.09, "O#3": 0.06, "Al#1": 0.04, "O#2": 0.02, "O#4": 0.02}, "moves_for_a_longest_of_1": {"Al#1": "-0.30 -0.10 -0.02", "O#2": "-0.06 -0.30 0.12", "O#3": "0.42 0.30 -0.12", "O#4": "0.04 0.29 0.11", "O#5": "0.05 0.02 0.18", "O#6": "0.89 0.41 -0.21", "O#7": "0.49 -0.69 0.04", "O#8": "-0.49 -0.41 0.03"}, "changes_of_bonds_with_those_moves": {"Al#1–O#2": 0.14, "Al#1–O#3": 0.83, "Al#1–O#5": 0.21, "Al#1–O#6": 0.25}, "by_method_cm⁻¹": {"r²SCAN": 713, "HSE06": 721, "PBEsol": 684, "RPBE": 694}, "methods'_range_as_%_of_their_mean": 5.3}], "modes_above_the_bands_on_the_defect's_other_atoms": [{"r²SCAN_wavenumber_cm⁻¹": 735, "atom_with_the_largest_share": "O (79%), 5.3 Å from the nearest light atom, with Ga at 1.82 Å, Zn at 1.89 Å and Zn at 2.01 Å"}], "light_atoms_in_r²SCAN": [{"atom": "Al#1", "neighbours_Å": {"O#2": 1.745, "O#3": 1.809, "O#4": 1.832, "O#5": 1.895, "O#6": 2.103}, "principal_axes": [{"axis": "-0.33 -0.94 -0.10", "force_constant_eV/Å²": 31.8, "own_wavenumber_cm⁻¹": 566, "quartiles_cm⁻¹": [330, 470, 820]}, {"axis": "-0.94 0.33 0.07", "force_constant_eV/Å²": 22.7, "own_wavenumber_cm⁻¹": 478, "quartiles_cm⁻¹": [320, 420, 610]}, {"axis": "0.03 -0.12 0.99", "force_constant_eV/Å²": 11.6, "own_wavenumber_cm⁻¹": 342, "quartiles_cm⁻¹": [210, 320, 410]}]}], "bonds_by_method_Å": {"mean from Al#1 to O#2 and O#3": {"r²SCAN": 1.777, "HSE06": 1.773, "PBEsol": 1.789, "RPBE": 1.781}}, "host_crystal": {"primitive_cell_Å": ["6.6346 0.0248 0.0275", "-1.6479 2.8543 0.0000", "1.6985 0.9806 8.6074"], "supercell_matrices": {"84 sites": [[1, 2, -1], [0, -2, -1], [-1, 2, 0]]}}, "run_times": ["r²SCAN relaxation, force constants and local modes, in VASP, in the small cell (83 atoms): 12,794 s on 16 vCPUs (Intel Xeon).", "HSE06 relaxation and displacements, in VASP, in the small cell (83 atoms): 6,138 s on 32 vCPUs (AMD EPYC).", "PBEsol relaxation and displacements, in VASP, in the small cell (83 atoms): 608 s on 16 vCPUs (AMD EPYC).", "RPBE relaxation and displacements, in VASP, in the small cell (83 atoms): 1,736 s on 16 vCPUs (AMD EPYC).", "r²SCAN single point at another spin, in VASP, in the small cell (83 atoms): 703 s on 16 vCPUs (AMD EPYC)."]}